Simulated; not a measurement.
{"series": "Thermal ALD from Ti(N(CH3)2)2Cl2 and Al(CH3CH(CH2)CH3)3", "what_changes": "the film or its face", "about": "These values are gathered from the members' own records, and the series may have further members that aren't given here. A pair of members is compared in the methods that have both. The methods disagree on it if two put it in opposite orders, each by more than any stated margin, and it's otherwise too close to tell if one is within that margin. Signs are counted likewise. A percentage is null where the mean size is within the margin. Agreement between methods doesn't show that they're right.", "quantities": [{"quantity": "the lowest temperature at which the precursor by itself goes on depositing its metal, or a carbide, nitride, oxide or phosphide of it, in K", "methods_and_checks": ["Our own mean-field simulations of thermal ALD on one face of the film, every 25 °C from 50 to 650 °C, with rate constants from plane-wave DFT: rev-vdW-DF2's structures and vibrations, and each functional's single points. Doses are 10 Pa of the precursor for 2 s and 100 Pa of each co-reactant for 10 s. optB88-vdW is close kin to rev-vdW-DF2, and RPBE has no dispersion, which can give a molecule a false barrier to landing. The model has only the film's own surface and buries free carbon only where a quantity says so, so it can miss the decomposition that ends a real window. It assumes that by-products never return, so that an uphill cycle can run, that a dose of Si or B limits itself, and that just one layer of a compound film can react in a cycle, and mixes freely. It also assumes that H and a co-reactant's own species don't crowd the precursor's, though in DFT's layers they do. Many windows rest on that, so a note gives rev-vdW-DF2's value with shared crowding where it differs. Each cycle has its own list of steps, whose choice can change a carbon-bearing precursor's growth hundreds of times, and decide whether there is any. A full layer can jam, since a step's products need their whole size in it, which can give a false lack of growth. Growth can be very sensitive to those sizes: making one residue 7% smaller cut one cycle's a hundredfold, and giving fragments that differ only in H their own sizes, in place of one, moved some onsets by over 200 K, in several functionals alike. Growth counts as the film's where it's near its composition, the precursor doesn't go on depositing with its residues, and no one foreign solid stays favoured, with over one atom a nm² of its foreign elements on the face, through all the doses (in unlimited growth, the precursor's) of the last cycle, or of most of the last ones where they swing. One usually is after some dose, so a real film may be impure. Growth doesn't count as self-limited where a longer dose of the precursor, or of a co-reactant with Al or Zn, was found to raise the deposit steeply, to several layers. All four functionals put every checked deposition from a halide, a carbonyl or RuO4 too far uphill, by about half of its enthalpy's mean size, so a lack of growth, or etching, may be false even where they agree. This model missed our pass mark against published processes (70% of each outcome right, and temperatures within 50 K, better than guessing their median and 75% in order). So did an earlier version, whose cases guided its changes. It ran at its own doses, on flat faces, and is fitted to no case, but wasn't built blind to any. Growth counted, self-limited or not, at any temperature that the paper tried, unless one foreign solid stayed favoured. The figures are rev-vdW-DF2's. Its new cases are too few for a pass. Of 6 processes that grew the metal, it grew it in 3, but all of those are just old cases with one more dose. In 6 that grew an oxide or a nitride, it grew no metal, but nothing else either. For 7 precursors, its temperatures of decomposition were a mean 219 K from the published ones (42% of the absolute temperature; +162 K with its sign), or 120 K (23%; +40 K) if their carbon can become graphite, against 85 K for guessing their median. Many of the published ones are only upper bounds, and one is disputed. On the old cases, which are no test of the changes, it grew the metal in 19 of the 24 that did (RPBE in 4, and rev-vdW-DF2 in 2 if every adsorbate crowds every other), and wrongly in 3 of the 11 that didn't. It was off by 78 K (16%; +58 K) in 18 lowest reported temperatures of growth, against 47 K for guessing, and by 267 K (50%; +255 K) in 8 of decomposition, or 126 K (24%; +37 K) with graphite, against 86 K. Temperatures outside 50 to 650 °C count as those ends, and without graphite 9 of the 15 precursors didn't decompose below 650 °C. Most of the processes that grew the metal burn the ligands of Ru, Rh or Ir, and none confirms the model's growth from a chloride, or of a silicide or an aluminide. The model also missed our pass mark on published processes for Co, Cu, Ni, Pt, W and four nitrides, with no silicide or aluminide among them. They were listed beforehand, but the model was then changed after runs on closely related cycles, and a few weren't calculated. In rev-vdW-DF2 it grew the metal in 13 of 15 that did (7 if every adsorbate crowds every other, and 4 in RPBE), though two of those were only a Cu precursor's own decomposition. The count stayed at 13 until more of nitrogen's steps were added, which made it 14, but that came after these results had been seen, so the gain is no test. It grew the metal in just 2 of 12 more that had been set aside as poorer tests. It grew a conducting nitride in 2 of 10 that did, and only from 450 °C. Of 28 that gave an oxide, another nitride or nothing, it wrongly grew the conductor in 11 (4 with that crowding), and nothing in 14. With O₂ or O₃ as the only co-reactant, all 12 processes of Co, Cu, Ni and W really gave oxides, but it gave the metal in 7. It was off by a mean 122 K (23% of the absolute temperature; +89 K with its sign) in 11 lowest reported temperatures of growth, most of all on the nitrides, against 79 K for guessing their median. In 11 temperatures of decomposition, many only bounds and none on Cu or Ni, it was off by 264 K (51%; +264 K), or 135 K (26%; +84 K) with graphite, against 66 K. Those figures count as 650 °C the 2 that didn't grow below that, and the 7 that didn't decompose (1 with graphite)."], "members": [{"member": "Al₃Ti(110)", "note": "No temperature can be given in RPBE. Any metal from the precursor by itself grows at this compound face's rates, though it would soon cover the face, so such growth may be false. The precursor's carbon has no sink in the model's main runs, so any that stays shuts the face, and limits the growth by assumption. A lack of deposition by the precursor alone, or a window's upper end, is therefore no sign that it's stable. In the other limit, if its carbon can also become graphite with no barrier, which may be too easy, the precursor alone first goes on depositing at 300 °C in rev-vdW-DF2. Only bare C atoms and chains become graphite, so any other fragments can jam the face, and delay that by over 100 K. Near or below the simulated amounts of C* and N*, DFT's layers rebuild the face or react, so their saturation is unsure, and a real face may go on reacting.", "rev-vdW-DF2": 598.0, "r²SCAN+rVV10": 623.0, "optB88-vdW": 598.0}, {"member": "γ-TiAl(110)", "note": "No temperature can be given in r²SCAN+rVV10 and RPBE. With shared crowding, 648 K. Any metal from the precursor by itself grows at this compound face's rates, though it would soon cover the face, so such growth may be false. The precursor's carbon has no sink in the model's main runs, so any that stays shuts the face, and limits the growth by assumption. A lack of deposition by the precursor alone, or a window's upper end, is therefore no sign that it's stable. In the other limit, if its carbon can also become graphite with no barrier, which may be too easy, the precursor alone first goes on depositing at 400 °C in rev-vdW-DF2. Only bare C atoms and chains become graphite, so any other fragments can jam the face, and delay that by over 100 K. Near or below the simulated amounts of C*, DFT's layers rebuild the face or react, so their saturation is unsure, and a real face may go on reacting.", "rev-vdW-DF2": 873.0, "optB88-vdW": 773.0}], "agreement": {"margin": 25.0, "all methods": {"on_each_member's_sign": {"agree": 2, "disagree": 0}, "on_each_pair's_order": {"agree": 1, "disagree": 0}}, "optB88-vdW against rev-vdW-DF2": {"on_each_member's_sign": {"agree": 2, "disagree": 0}, "on_each_pair's_order": {"agree": 1, "disagree": 0}, "mean_difference": -50.0, "mean_absolute_difference_as_percent_of_the_mean_size": 6.8, "mean_absolute_difference_in_changes_between_members_as_percent_of_their_mean_size": 36.4}}}, {"quantity": "the lowest temperature at which one dose of the precursor by itself leaves a C atom a nm² in broken ligands, in K", "methods_and_checks": ["Our own mean-field simulations of thermal ALD on one face of the film, every 25 °C from 50 to 650 °C, with rate constants from plane-wave DFT: rev-vdW-DF2's structures and vibrations, and each functional's single points. Doses are 10 Pa of the precursor for 2 s and 100 Pa of each co-reactant for 10 s. optB88-vdW is close kin to rev-vdW-DF2, and RPBE has no dispersion, which can give a molecule a false barrier to landing. The model has only the film's own surface and buries free carbon only where a quantity says so, so it can miss the decomposition that ends a real window. It assumes that by-products never return, so that an uphill cycle can run, that a dose of Si or B limits itself, and that just one layer of a compound film can react in a cycle, and mixes freely. It also assumes that H and a co-reactant's own species don't crowd the precursor's, though in DFT's layers they do. Many windows rest on that, so a note gives rev-vdW-DF2's value with shared crowding where it differs. Each cycle has its own list of steps, whose choice can change a carbon-bearing precursor's growth hundreds of times, and decide whether there is any. A full layer can jam, since a step's products need their whole size in it, which can give a false lack of growth. Growth can be very sensitive to those sizes: making one residue 7% smaller cut one cycle's a hundredfold, and giving fragments that differ only in H their own sizes, in place of one, moved some onsets by over 200 K, in several functionals alike. Growth counts as the film's where it's near its composition, the precursor doesn't go on depositing with its residues, and no one foreign solid stays favoured, with over one atom a nm² of its foreign elements on the face, through all the doses (in unlimited growth, the precursor's) of the last cycle, or of most of the last ones where they swing. One usually is after some dose, so a real film may be impure. Growth doesn't count as self-limited where a longer dose of the precursor, or of a co-reactant with Al or Zn, was found to raise the deposit steeply, to several layers. All four functionals put every checked deposition from a halide, a carbonyl or RuO4 too far uphill, by about half of its enthalpy's mean size, so a lack of growth, or etching, may be false even where they agree. This model missed our pass mark against published processes (70% of each outcome right, and temperatures within 50 K, better than guessing their median and 75% in order). So did an earlier version, whose cases guided its changes. It ran at its own doses, on flat faces, and is fitted to no case, but wasn't built blind to any. Growth counted, self-limited or not, at any temperature that the paper tried, unless one foreign solid stayed favoured. The figures are rev-vdW-DF2's. Its new cases are too few for a pass. Of 6 processes that grew the metal, it grew it in 3, but all of those are just old cases with one more dose. In 6 that grew an oxide or a nitride, it grew no metal, but nothing else either. For 7 precursors, its temperatures of decomposition were a mean 219 K from the published ones (42% of the absolute temperature; +162 K with its sign), or 120 K (23%; +40 K) if their carbon can become graphite, against 85 K for guessing their median. Many of the published ones are only upper bounds, and one is disputed. On the old cases, which are no test of the changes, it grew the metal in 19 of the 24 that did (RPBE in 4, and rev-vdW-DF2 in 2 if every adsorbate crowds every other), and wrongly in 3 of the 11 that didn't. It was off by 78 K (16%; +58 K) in 18 lowest reported temperatures of growth, against 47 K for guessing, and by 267 K (50%; +255 K) in 8 of decomposition, or 126 K (24%; +37 K) with graphite, against 86 K. Temperatures outside 50 to 650 °C count as those ends, and without graphite 9 of the 15 precursors didn't decompose below 650 °C. Most of the processes that grew the metal burn the ligands of Ru, Rh or Ir, and none confirms the model's growth from a chloride, or of a silicide or an aluminide. The model also missed our pass mark on published processes for Co, Cu, Ni, Pt, W and four nitrides, with no silicide or aluminide among them. They were listed beforehand, but the model was then changed after runs on closely related cycles, and a few weren't calculated. In rev-vdW-DF2 it grew the metal in 13 of 15 that did (7 if every adsorbate crowds every other, and 4 in RPBE), though two of those were only a Cu precursor's own decomposition. The count stayed at 13 until more of nitrogen's steps were added, which made it 14, but that came after these results had been seen, so the gain is no test. It grew the metal in just 2 of 12 more that had been set aside as poorer tests. It grew a conducting nitride in 2 of 10 that did, and only from 450 °C. Of 28 that gave an oxide, another nitride or nothing, it wrongly grew the conductor in 11 (4 with that crowding), and nothing in 14. With O₂ or O₃ as the only co-reactant, all 12 processes of Co, Cu, Ni and W really gave oxides, but it gave the metal in 7. It was off by a mean 122 K (23% of the absolute temperature; +89 K with its sign) in 11 lowest reported temperatures of growth, most of all on the nitrides, against 79 K for guessing their median. In 11 temperatures of decomposition, many only bounds and none on Cu or Ni, it was off by 264 K (51%; +264 K), or 135 K (26%; +84 K) with graphite, against 66 K. Those figures count as 650 °C the 2 that didn't grow below that, and the 7 that didn't decompose (1 with graphite)."], "members": [{"member": "Al₃Ti(110)", "note": "None up to 923 K in RPBE. Perhaps lower in rev-vdW-DF2, r²SCAN+rVV10 and optB88-vdW. With shared crowding, 398 K. Any metal from the precursor by itself grows at this compound face's rates, though it would soon cover the face, so such growth may be false. The precursor's carbon has no sink in the model's main runs, so any that stays shuts the face, and limits the growth by assumption. A lack of deposition by the precursor alone, or a window's upper end, is therefore no sign that it's stable. In the other limit, if its carbon can also become graphite with no barrier, which may be too easy, the precursor alone first goes on depositing at 300 °C in rev-vdW-DF2. Only bare C atoms and chains become graphite, so any other fragments can jam the face, and delay that by over 100 K. Near or below the simulated amounts of C* and N*, DFT's layers rebuild the face or react, so their saturation is unsure, and a real face may go on reacting.", "rev-vdW-DF2": 323.0, "r²SCAN+rVV10": 323.0, "optB88-vdW": 323.0}, {"member": "γ-TiAl(110)", "note": "None up to 923 K in RPBE. Perhaps lower in rev-vdW-DF2, r²SCAN+rVV10 and optB88-vdW. Any metal from the precursor by itself grows at this compound face's rates, though it would soon cover the face, so such growth may be false. The precursor's carbon has no sink in the model's main runs, so any that stays shuts the face, and limits the growth by assumption. A lack of deposition by the precursor alone, or a window's upper end, is therefore no sign that it's stable. In the other limit, if its carbon can also become graphite with no barrier, which may be too easy, the precursor alone first goes on depositing at 400 °C in rev-vdW-DF2. Only bare C atoms and chains become graphite, so any other fragments can jam the face, and delay that by over 100 K. Near or below the simulated amounts of C*, DFT's layers rebuild the face or react, so their saturation is unsure, and a real face may go on reacting.", "rev-vdW-DF2": 323.0, "r²SCAN+rVV10": 323.0, "optB88-vdW": 323.0}], "agreement": {"margin": 25.0, "all methods": {"on_each_member's_sign": {"agree": 2, "disagree": 0}, "on_each_pair's_order": {"agree": 0, "disagree": 0, "too_close_to_tell": 1}}, "r²SCAN+rVV10 against rev-vdW-DF2": {"on_each_member's_sign": {"agree": 2, "disagree": 0}, "on_each_pair's_order": {"agree": 0, "disagree": 0, "too_close_to_tell": 1}, "mean_difference": 0.0, "mean_absolute_difference_as_percent_of_the_mean_size": 0.0, "mean_absolute_difference_in_changes_between_members_as_percent_of_their_mean_size": null}, "optB88-vdW against rev-vdW-DF2": {"on_each_member's_sign": {"agree": 2, "disagree": 0}, "on_each_pair's_order": {"agree": 0, "disagree": 0, "too_close_to_tell": 1}, "mean_difference": 0.0, "mean_absolute_difference_as_percent_of_the_mean_size": 0.0, "mean_absolute_difference_in_changes_between_members_as_percent_of_their_mean_size": null}}}, {"quantity": "the lowest temperature at which the precursor by itself goes on depositing if its carbon can also become graphite with no barrier, in K", "methods_and_checks": ["Our own mean-field simulations of thermal ALD on one face of the film, every 25 °C from 50 to 650 °C, with rate constants from plane-wave DFT: rev-vdW-DF2's structures and vibrations, and each functional's single points. Doses are 10 Pa of the precursor for 2 s and 100 Pa of each co-reactant for 10 s. optB88-vdW is close kin to rev-vdW-DF2, and RPBE has no dispersion, which can give a molecule a false barrier to landing. The model has only the film's own surface and buries free carbon only where a quantity says so, so it can miss the decomposition that ends a real window. It assumes that by-products never return, so that an uphill cycle can run, that a dose of Si or B limits itself, and that just one layer of a compound film can react in a cycle, and mixes freely. It also assumes that H and a co-reactant's own species don't crowd the precursor's, though in DFT's layers they do. Many windows rest on that, so a note gives rev-vdW-DF2's value with shared crowding where it differs. Each cycle has its own list of steps, whose choice can change a carbon-bearing precursor's growth hundreds of times, and decide whether there is any. A full layer can jam, since a step's products need their whole size in it, which can give a false lack of growth. Growth can be very sensitive to those sizes: making one residue 7% smaller cut one cycle's a hundredfold, and giving fragments that differ only in H their own sizes, in place of one, moved some onsets by over 200 K, in several functionals alike. Growth counts as the film's where it's near its composition, the precursor doesn't go on depositing with its residues, and no one foreign solid stays favoured, with over one atom a nm² of its foreign elements on the face, through all the doses (in unlimited growth, the precursor's) of the last cycle, or of most of the last ones where they swing. One usually is after some dose, so a real film may be impure. Growth doesn't count as self-limited where a longer dose of the precursor, or of a co-reactant with Al or Zn, was found to raise the deposit steeply, to several layers. All four functionals put every checked deposition from a halide, a carbonyl or RuO4 too far uphill, by about half of its enthalpy's mean size, so a lack of growth, or etching, may be false even where they agree. This model missed our pass mark against published processes (70% of each outcome right, and temperatures within 50 K, better than guessing their median and 75% in order). So did an earlier version, whose cases guided its changes. It ran at its own doses, on flat faces, and is fitted to no case, but wasn't built blind to any. Growth counted, self-limited or not, at any temperature that the paper tried, unless one foreign solid stayed favoured. The figures are rev-vdW-DF2's. Its new cases are too few for a pass. Of 6 processes that grew the metal, it grew it in 3, but all of those are just old cases with one more dose. In 6 that grew an oxide or a nitride, it grew no metal, but nothing else either. For 7 precursors, its temperatures of decomposition were a mean 219 K from the published ones (42% of the absolute temperature; +162 K with its sign), or 120 K (23%; +40 K) if their carbon can become graphite, against 85 K for guessing their median. Many of the published ones are only upper bounds, and one is disputed. On the old cases, which are no test of the changes, it grew the metal in 19 of the 24 that did (RPBE in 4, and rev-vdW-DF2 in 2 if every adsorbate crowds every other), and wrongly in 3 of the 11 that didn't. It was off by 78 K (16%; +58 K) in 18 lowest reported temperatures of growth, against 47 K for guessing, and by 267 K (50%; +255 K) in 8 of decomposition, or 126 K (24%; +37 K) with graphite, against 86 K. Temperatures outside 50 to 650 °C count as those ends, and without graphite 9 of the 15 precursors didn't decompose below 650 °C. Most of the processes that grew the metal burn the ligands of Ru, Rh or Ir, and none confirms the model's growth from a chloride, or of a silicide or an aluminide. The model also missed our pass mark on published processes for Co, Cu, Ni, Pt, W and four nitrides, with no silicide or aluminide among them. They were listed beforehand, but the model was then changed after runs on closely related cycles, and a few weren't calculated. In rev-vdW-DF2 it grew the metal in 13 of 15 that did (7 if every adsorbate crowds every other, and 4 in RPBE), though two of those were only a Cu precursor's own decomposition. The count stayed at 13 until more of nitrogen's steps were added, which made it 14, but that came after these results had been seen, so the gain is no test. It grew the metal in just 2 of 12 more that had been set aside as poorer tests. It grew a conducting nitride in 2 of 10 that did, and only from 450 °C. Of 28 that gave an oxide, another nitride or nothing, it wrongly grew the conductor in 11 (4 with that crowding), and nothing in 14. With O₂ or O₃ as the only co-reactant, all 12 processes of Co, Cu, Ni and W really gave oxides, but it gave the metal in 7. It was off by a mean 122 K (23% of the absolute temperature; +89 K with its sign) in 11 lowest reported temperatures of growth, most of all on the nitrides, against 79 K for guessing their median. In 11 temperatures of decomposition, many only bounds and none on Cu or Ni, it was off by 264 K (51%; +264 K), or 135 K (26%; +84 K) with graphite, against 66 K. Those figures count as 650 °C the 2 that didn't grow below that, and the 7 that didn't decompose (1 with graphite)."], "members": [{"member": "Al₃Ti(110)", "note": "No temperature can be given in RPBE. Any metal from the precursor by itself grows at this compound face's rates, though it would soon cover the face, so such growth may be false. The precursor's carbon has no sink in the model's main runs, so any that stays shuts the face, and limits the growth by assumption. A lack of deposition by the precursor alone, or a window's upper end, is therefore no sign that it's stable. In the other limit, if its carbon can also become graphite with no barrier, which may be too easy, the precursor alone first goes on depositing at 300 °C in rev-vdW-DF2. Only bare C atoms and chains become graphite, so any other fragments can jam the face, and delay that by over 100 K. Near or below the simulated amounts of C* and N*, DFT's layers rebuild the face or react, so their saturation is unsure, and a real face may go on reacting.", "rev-vdW-DF2": 573.0, "r²SCAN+rVV10": 598.0, "optB88-vdW": 573.0}, {"member": "γ-TiAl(110)", "note": "No temperature can be given in RPBE. With shared crowding, 623 K. Any metal from the precursor by itself grows at this compound face's rates, though it would soon cover the face, so such growth may be false. The precursor's carbon has no sink in the model's main runs, so any that stays shuts the face, and limits the growth by assumption. A lack of deposition by the precursor alone, or a window's upper end, is therefore no sign that it's stable. In the other limit, if its carbon can also become graphite with no barrier, which may be too easy, the precursor alone first goes on depositing at 400 °C in rev-vdW-DF2. Only bare C atoms and chains become graphite, so any other fragments can jam the face, and delay that by over 100 K. Near or below the simulated amounts of C*, DFT's layers rebuild the face or react, so their saturation is unsure, and a real face may go on reacting.", "rev-vdW-DF2": 673.0, "r²SCAN+rVV10": 798.0, "optB88-vdW": 648.0}], "agreement": {"margin": 25.0, "all methods": {"on_each_member's_sign": {"agree": 2, "disagree": 0}, "on_each_pair's_order": {"agree": 1, "disagree": 0}}, "r²SCAN+rVV10 against rev-vdW-DF2": {"on_each_member's_sign": {"agree": 2, "disagree": 0}, "on_each_pair's_order": {"agree": 1, "disagree": 0}, "mean_difference": 75.0, "mean_absolute_difference_as_percent_of_the_mean_size": 12.0, "mean_absolute_difference_in_changes_between_members_as_percent_of_their_mean_size": 100.0}, "optB88-vdW against rev-vdW-DF2": {"on_each_member's_sign": {"agree": 2, "disagree": 0}, "on_each_pair's_order": {"agree": 1, "disagree": 0}, "mean_difference": -12.5, "mean_absolute_difference_as_percent_of_the_mean_size": 2.0, "mean_absolute_difference_in_changes_between_members_as_percent_of_their_mean_size": 25.0}}}, {"quantity": "the width of the film's window of self-limited growth up to 400 °C, in K (25 for each temperature in it)", "methods_and_checks": ["Our own mean-field simulations of thermal ALD on one face of the film, every 25 °C from 50 to 650 °C, with rate constants from plane-wave DFT: rev-vdW-DF2's structures and vibrations, and each functional's single points. Doses are 10 Pa of the precursor for 2 s and 100 Pa of each co-reactant for 10 s. optB88-vdW is close kin to rev-vdW-DF2, and RPBE has no dispersion, which can give a molecule a false barrier to landing. The model has only the film's own surface and buries free carbon only where a quantity says so, so it can miss the decomposition that ends a real window. It assumes that by-products never return, so that an uphill cycle can run, that a dose of Si or B limits itself, and that just one layer of a compound film can react in a cycle, and mixes freely. It also assumes that H and a co-reactant's own species don't crowd the precursor's, though in DFT's layers they do. Many windows rest on that, so a note gives rev-vdW-DF2's value with shared crowding where it differs. Each cycle has its own list of steps, whose choice can change a carbon-bearing precursor's growth hundreds of times, and decide whether there is any. A full layer can jam, since a step's products need their whole size in it, which can give a false lack of growth. Growth can be very sensitive to those sizes: making one residue 7% smaller cut one cycle's a hundredfold, and giving fragments that differ only in H their own sizes, in place of one, moved some onsets by over 200 K, in several functionals alike. Growth counts as the film's where it's near its composition, the precursor doesn't go on depositing with its residues, and no one foreign solid stays favoured, with over one atom a nm² of its foreign elements on the face, through all the doses (in unlimited growth, the precursor's) of the last cycle, or of most of the last ones where they swing. One usually is after some dose, so a real film may be impure. Growth doesn't count as self-limited where a longer dose of the precursor, or of a co-reactant with Al or Zn, was found to raise the deposit steeply, to several layers. All four functionals put every checked deposition from a halide, a carbonyl or RuO4 too far uphill, by about half of its enthalpy's mean size, so a lack of growth, or etching, may be false even where they agree. This model missed our pass mark against published processes (70% of each outcome right, and temperatures within 50 K, better than guessing their median and 75% in order). So did an earlier version, whose cases guided its changes. It ran at its own doses, on flat faces, and is fitted to no case, but wasn't built blind to any. Growth counted, self-limited or not, at any temperature that the paper tried, unless one foreign solid stayed favoured. The figures are rev-vdW-DF2's. Its new cases are too few for a pass. Of 6 processes that grew the metal, it grew it in 3, but all of those are just old cases with one more dose. In 6 that grew an oxide or a nitride, it grew no metal, but nothing else either. For 7 precursors, its temperatures of decomposition were a mean 219 K from the published ones (42% of the absolute temperature; +162 K with its sign), or 120 K (23%; +40 K) if their carbon can become graphite, against 85 K for guessing their median. Many of the published ones are only upper bounds, and one is disputed. On the old cases, which are no test of the changes, it grew the metal in 19 of the 24 that did (RPBE in 4, and rev-vdW-DF2 in 2 if every adsorbate crowds every other), and wrongly in 3 of the 11 that didn't. It was off by 78 K (16%; +58 K) in 18 lowest reported temperatures of growth, against 47 K for guessing, and by 267 K (50%; +255 K) in 8 of decomposition, or 126 K (24%; +37 K) with graphite, against 86 K. Temperatures outside 50 to 650 °C count as those ends, and without graphite 9 of the 15 precursors didn't decompose below 650 °C. Most of the processes that grew the metal burn the ligands of Ru, Rh or Ir, and none confirms the model's growth from a chloride, or of a silicide or an aluminide. The model also missed our pass mark on published processes for Co, Cu, Ni, Pt, W and four nitrides, with no silicide or aluminide among them. They were listed beforehand, but the model was then changed after runs on closely related cycles, and a few weren't calculated. In rev-vdW-DF2 it grew the metal in 13 of 15 that did (7 if every adsorbate crowds every other, and 4 in RPBE), though two of those were only a Cu precursor's own decomposition. The count stayed at 13 until more of nitrogen's steps were added, which made it 14, but that came after these results had been seen, so the gain is no test. It grew the metal in just 2 of 12 more that had been set aside as poorer tests. It grew a conducting nitride in 2 of 10 that did, and only from 450 °C. Of 28 that gave an oxide, another nitride or nothing, it wrongly grew the conductor in 11 (4 with that crowding), and nothing in 14. With O₂ or O₃ as the only co-reactant, all 12 processes of Co, Cu, Ni and W really gave oxides, but it gave the metal in 7. It was off by a mean 122 K (23% of the absolute temperature; +89 K with its sign) in 11 lowest reported temperatures of growth, most of all on the nitrides, against 79 K for guessing their median. In 11 temperatures of decomposition, many only bounds and none on Cu or Ni, it was off by 264 K (51%; +264 K), or 135 K (26%; +84 K) with graphite, against 66 K. Those figures count as 650 °C the 2 that didn't grow below that, and the 7 that didn't decompose (1 with graphite)."], "members": [{"member": "Al₃Ti(110)", "note": "Any metal from the precursor by itself grows at this compound face's rates, though it would soon cover the face, so such growth may be false. The precursor's carbon has no sink in the model's main runs, so any that stays shuts the face, and limits the growth by assumption. A lack of deposition by the precursor alone, or a window's upper end, is therefore no sign that it's stable. In the other limit, if its carbon can also become graphite with no barrier, which may be too easy, the precursor alone first goes on depositing at 300 °C in rev-vdW-DF2. Only bare C atoms and chains become graphite, so any other fragments can jam the face, and delay that by over 100 K. Near or below the simulated amounts of C* and N*, DFT's layers rebuild the face or react, so their saturation is unsure, and a real face may go on reacting.", "rev-vdW-DF2": 0.0, "r²SCAN+rVV10": 0.0, "optB88-vdW": 0.0, "RPBE": 0.0}, {"member": "γ-TiAl(110)", "note": "Any metal from the precursor by itself grows at this compound face's rates, though it would soon cover the face, so such growth may be false. The precursor's carbon has no sink in the model's main runs, so any that stays shuts the face, and limits the growth by assumption. A lack of deposition by the precursor alone, or a window's upper end, is therefore no sign that it's stable. In the other limit, if its carbon can also become graphite with no barrier, which may be too easy, the precursor alone first goes on depositing at 400 °C in rev-vdW-DF2. Only bare C atoms and chains become graphite, so any other fragments can jam the face, and delay that by over 100 K. Near or below the simulated amounts of C*, DFT's layers rebuild the face or react, so their saturation is unsure, and a real face may go on reacting.", "rev-vdW-DF2": 0.0, "r²SCAN+rVV10": 0.0, "optB88-vdW": 0.0, "RPBE": 0.0}], "agreement": {"margin": 25.0, "all methods but RPBE": {"on_each_member's_sign": {"agree": 0, "disagree": 0, "too_close_to_tell": 2}, "on_each_pair's_order": {"agree": 0, "disagree": 0, "too_close_to_tell": 1}}, "all methods": {"on_each_member's_sign": {"agree": 0, "disagree": 0, "too_close_to_tell": 2}, "on_each_pair's_order": {"agree": 0, "disagree": 0, "too_close_to_tell": 1}}, "r²SCAN+rVV10 against rev-vdW-DF2": {"on_each_member's_sign": {"agree": 0, "disagree": 0, "too_close_to_tell": 2}, "on_each_pair's_order": {"agree": 0, "disagree": 0, "too_close_to_tell": 1}, "mean_difference": 0.0, "mean_absolute_difference_as_percent_of_the_mean_size": null, "mean_absolute_difference_in_changes_between_members_as_percent_of_their_mean_size": null}, "optB88-vdW against rev-vdW-DF2": {"on_each_member's_sign": {"agree": 0, "disagree": 0, "too_close_to_tell": 2}, "on_each_pair's_order": {"agree": 0, "disagree": 0, "too_close_to_tell": 1}, "mean_difference": 0.0, "mean_absolute_difference_as_percent_of_the_mean_size": null, "mean_absolute_difference_in_changes_between_members_as_percent_of_their_mean_size": null}, "RPBE against rev-vdW-DF2": {"on_each_member's_sign": {"agree": 0, "disagree": 0, "too_close_to_tell": 2}, "on_each_pair's_order": {"agree": 0, "disagree": 0, "too_close_to_tell": 1}, "mean_difference": 0.0, "mean_absolute_difference_as_percent_of_the_mean_size": null, "mean_absolute_difference_in_changes_between_members_as_percent_of_their_mean_size": null}}}]}